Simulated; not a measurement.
{"series": "Selective deposition: each precursor on a layer of hexyne [3-hexyne] on bare Cu(111)", "what_changes": "the precursor", "about": "These values are gathered from the members' own records, and the series may have further members that aren't given here. A pair of members is compared in the methods that have both. The methods disagree on it if two put it in opposite orders, each by more than any stated margin, and it's otherwise too close to tell if one is within that margin. Signs are counted likewise. A percentage is null where the mean size is within the margin. Agreement between methods doesn't show that they're right.", "quantities": [{"quantity": "the whole precursor's adsorption energy on the full layer, in eV", "methods_and_checks": ["Plane-wave PAW DFT on slabs in the DFT code. Learned potentials proposed the structures, r²SCAN+rVV10 converged them, and any other method is a single point on those. Energies have no zero-point terms. Each member has the fastest of its searched reactions, by transition-state theory at 250 °C and 10 Pa, so the sort can change along the series. A product can fall back until its by-product leaves, or until a further step uses it up, which is assumed to take a second. An H atom that splits off an arriving molecule on a metal is assumed not to return. The layer is one packing in a small periodic cell, on an ideal slab, and a missing molecule repeats in every cell. A real layer has a range of gaps, and boundaries and dirt, and can spread aside to make room. A co-reactant can also change it, as by hydrolysing a silane's remaining ligands. So these numbers don't say whether a real film grows. No barrier in a layer has been checked against a measurement. Forty cases on layers were searched again, from another seed and with twice the effort. In r²SCAN+rVV10, 76 bound states moved by 0.06 eV on average (5% of the binding), and three were lower by 0.2 to 0.9 eV. 126 reactions' tops moved by 0.15 eV (13% of their mean distance from the gas's level): 12 were lower by 0.2 to 1.3 eV, and 14 higher by 0.2 to 1.0. So the fastest rate at 250 °C moved over a hundredfold on 17 of 75 faces. Both searches share their potentials and their rules for sites, and can miss the same path. These are calculated steps on ideal slabs, and no forecast of whether or where a film grows, even where the methods agree. A rule that we built on such steps called 22 of 50 published cases of selective deposition rightly (44%), where always saying “no selectivity” gets 25."], "members": [{"member": "Hf(NEtMe)₄ [tetrakis(ethylmethylamido)hafnium]", "r²SCAN+rVV10": -0.81, "rev-vdW-DF2": -0.67, "optB88-vdW": -1.03}, {"member": "Hf(NMe₂)₄ [tetrakis(dimethylamido)hafnium]", "r²SCAN+rVV10": -0.69, "rev-vdW-DF2": -0.56, "optB88-vdW": -0.84}, {"member": "Hf(OtBu)₄ [tetrakis(tert-butoxo)hafnium]", "r²SCAN+rVV10": -1.05, "rev-vdW-DF2": -0.9, "optB88-vdW": -1.38}, {"member": "HfCl₄ [hafnium tetrachloride]", "r²SCAN+rVV10": -0.96, "rev-vdW-DF2": -0.65, "optB88-vdW": -0.9}, {"member": "HfCp(NMe₂)₃ [(cyclopentadienyl)tris(dimethylamido)hafnium]", "r²SCAN+rVV10": -0.85, "rev-vdW-DF2": -0.72, "optB88-vdW": -1.08}, {"member": "HfI₄ [hafnium tetraiodide]", "r²SCAN+rVV10": -1.37, "rev-vdW-DF2": -1.05, "optB88-vdW": -1.3}, {"member": "MoCl₅ [molybdenum pentachloride]", "r²SCAN+rVV10": -2.06, "rev-vdW-DF2": -1.51, "optB88-vdW": -1.82}, {"member": "MoO₂Cl₂ [dichlorodioxomolybdenum]", "note": "No sound bound state of the whole precursor was found."}, {"member": "Ru(EtCp)(dmpd) [(2,4-dimethylpentadienyl)(ethylcyclopentadienyl)ruthenium]", "r²SCAN+rVV10": -0.65, "rev-vdW-DF2": -0.57, "optB88-vdW": -0.83}, {"member": "Ru(EtCp)₂ [bis(ethylcyclopentadienyl)ruthenium]", "r²SCAN+rVV10": -0.67, "rev-vdW-DF2": -0.56, "optB88-vdW": -0.8}, {"member": "Ru(dmbd)(CO)₃ [tricarbonyl(2,3-dimethylbutadiene)ruthenium]", "r²SCAN+rVV10": -0.63, "rev-vdW-DF2": -0.52, "optB88-vdW": -0.77}, {"member": "Ru(tmm)(CO)₃ [tricarbonyl(trimethylenemethane)ruthenium]", "r²SCAN+rVV10": -0.49, "rev-vdW-DF2": -0.37, "optB88-vdW": -0.61}, {"member": "RuCp₂ [bis(cyclopentadienyl)ruthenium]", "r²SCAN+rVV10": -0.6, "rev-vdW-DF2": -0.51, "optB88-vdW": -0.7}, {"member": "RuO₄ [ruthenium tetroxide]", "r²SCAN+rVV10": -3.48, "rev-vdW-DF2": -2.53, "optB88-vdW": -2.81}]}, {"quantity": "the energy of the fastest reaction's top on the full layer, from the reactants, in eV", "methods_and_checks": ["Plane-wave PAW DFT on slabs in the DFT code. Learned potentials proposed the structures, r²SCAN+rVV10 converged them, and any other method is a single point on those. Energies have no zero-point terms. Each member has the fastest of its searched reactions, by transition-state theory at 250 °C and 10 Pa, so the sort can change along the series. A product can fall back until its by-product leaves, or until a further step uses it up, which is assumed to take a second. An H atom that splits off an arriving molecule on a metal is assumed not to return. The layer is one packing in a small periodic cell, on an ideal slab, and a missing molecule repeats in every cell. A real layer has a range of gaps, and boundaries and dirt, and can spread aside to make room. A co-reactant can also change it, as by hydrolysing a silane's remaining ligands. So these numbers don't say whether a real film grows. No barrier in a layer has been checked against a measurement. Forty cases on layers were searched again, from another seed and with twice the effort. In r²SCAN+rVV10, 76 bound states moved by 0.06 eV on average (5% of the binding), and three were lower by 0.2 to 0.9 eV. 126 reactions' tops moved by 0.15 eV (13% of their mean distance from the gas's level): 12 were lower by 0.2 to 1.3 eV, and 14 higher by 0.2 to 1.0. So the fastest rate at 250 °C moved over a hundredfold on 17 of 75 faces. Both searches share their potentials and their rules for sites, and can miss the same path. These are calculated steps on ideal slabs, and no forecast of whether or where a film grows, even where the methods agree. A rule that we built on such steps called 22 of 50 published cases of selective deposition rightly (44%), where always saying “no selectivity” gets 25."], "members": [{"member": "Hf(NEtMe)₄ [tetrakis(ethylmethylamido)hafnium]", "note": "Hf(NEtMe)₄ → C₁₂H₃₁HfN₄* + H*, by C–H scission. Its product has a HfC₁₂H₃₁N₄ with no bond to the face or the layer. Whether that would stay wasn't calculated. Somewhere on its path inhibitors have moved across the face, with no barrier calculated for that.", "r²SCAN+rVV10": 0.77, "rev-vdW-DF2": 0.95, "optB88-vdW": 0.61}, {"member": "Hf(NMe₂)₄ [tetrakis(dimethylamido)hafnium]", "note": "Hf(NMe₂)₄ → C₈H₂₃HfN₄* + H*, by C–H scission. Its product has a HfC₈H₂₃N₄ with no bond to the face or the layer. Whether that would stay wasn't calculated. Somewhere on its path inhibitors have moved across the face, with no barrier calculated for that.", "r²SCAN+rVV10": 0.79, "rev-vdW-DF2": 0.96, "optB88-vdW": 0.67}, {"member": "Hf(OtBu)₄ [tetrakis(tert-butoxo)hafnium]", "note": "Hf(OtBu)₄ → C₁₆H₃₅HfO₄* + H*, by C–H scission. Somewhere on its path inhibitors have moved across the face, with no barrier calculated for that.", "r²SCAN+rVV10": 1.53, "rev-vdW-DF2": 1.78, "optB88-vdW": 1.3}, {"member": "HfCl₄ [hafnium tetrachloride]", "note": "HfCl₄ → HfCl₃* + Cl*. Somewhere on its path inhibitors have moved across the face, with no barrier calculated for that.", "r²SCAN+rVV10": -0.56, "rev-vdW-DF2": -0.24, "optB88-vdW": -0.44}, {"member": "HfCp(NMe₂)₃ [(cyclopentadienyl)tris(dimethylamido)hafnium]", "note": "HfCp(NMe₂)₃ → C₁₁H₂₂HfN₃* + H*, by C–H scission. Its product has a HfC₁₁H₂₂N₃ with no bond to the face or the layer. Whether that would stay wasn't calculated. Somewhere on its path inhibitors have moved across the face, with no barrier calculated for that.", "r²SCAN+rVV10": 0.87, "rev-vdW-DF2": 1.04, "optB88-vdW": 0.74}, {"member": "HfI₄ [hafnium tetraiodide]", "note": "HfI₄ → HfI₃* + I*. Somewhere on its path inhibitors have moved across the face, with no barrier calculated for that.", "r²SCAN+rVV10": -1.17, "rev-vdW-DF2": -0.8, "optB88-vdW": -1.02}, {"member": "MoCl₅ [molybdenum pentachloride]", "note": "MoCl₅ → MoCl₄* + Cl*. Its top is a constrained structure, and no saddle. Somewhere on its path inhibitors have moved across the face, with no barrier calculated for that.", "r²SCAN+rVV10": -2.14, "rev-vdW-DF2": -1.64, "optB88-vdW": -1.98}, {"member": "MoO₂Cl₂ [dichlorodioxomolybdenum]", "note": "MoO₂Cl₂ → MoO₂Cl* + Cl*. Its top is a constrained structure, and no saddle.", "r²SCAN+rVV10": -1.44, "rev-vdW-DF2": -0.94, "optB88-vdW": -1.17}, {"member": "Ru(EtCp)(dmpd) [(2,4-dimethylpentadienyl)(ethylcyclopentadienyl)ruthenium]", "note": "Ru(EtCp)(dmpd) → C₁₄H₁₉Ru* + H*, by C–H scission. Its product has a RuC₁₄H₁₉ with no bond to the face or the layer. Whether that would stay wasn't calculated. Somewhere on its path inhibitors have moved across the face, with no barrier calculated for that.", "r²SCAN+rVV10": 1.22, "rev-vdW-DF2": 1.35, "optB88-vdW": 1.11}, {"member": "Ru(EtCp)₂ [bis(ethylcyclopentadienyl)ruthenium]", "note": "Ru(EtCp)₂ → C₁₄H₁₇Ru* + H*, by C–H scission. Somewhere on its path inhibitors have moved across the face, with no barrier calculated for that.", "r²SCAN+rVV10": 1.15, "rev-vdW-DF2": 1.32, "optB88-vdW": 1.11}, {"member": "Ru(dmbd)(CO)₃ [tricarbonyl(2,3-dimethylbutadiene)ruthenium]", "note": "Ru(dmbd)(CO)₃ → Ru(dmbd)(CO)₂* + CO*.", "r²SCAN+rVV10": 1.23, "rev-vdW-DF2": 1.35, "optB88-vdW": 0.99}, {"member": "RuCp₂ [bis(cyclopentadienyl)ruthenium]", "note": "RuCp₂ → C₁₀H₉Ru* + H*, by C–H scission. Somewhere on its path inhibitors have moved across the face, with no barrier calculated for that.", "r²SCAN+rVV10": 1.31, "rev-vdW-DF2": 1.59, "optB88-vdW": 1.44}, {"member": "RuO₄ [ruthenium tetroxide]", "note": "RuO₄ → RuO₃* + O*. Somewhere on its path inhibitors have moved across the face, with no barrier calculated for that.", "r²SCAN+rVV10": -2.97, "rev-vdW-DF2": -1.97, "optB88-vdW": -2.19}]}, {"quantity": "the whole precursor's adsorption energy on the layer with one molecule missing, in eV", "methods_and_checks": ["Plane-wave PAW DFT on slabs in the DFT code. Learned potentials proposed the structures, r²SCAN+rVV10 converged them, and any other method is a single point on those. Energies have no zero-point terms. Each member has the fastest of its searched reactions, by transition-state theory at 250 °C and 10 Pa, so the sort can change along the series. A product can fall back until its by-product leaves, or until a further step uses it up, which is assumed to take a second. An H atom that splits off an arriving molecule on a metal is assumed not to return. The layer is one packing in a small periodic cell, on an ideal slab, and a missing molecule repeats in every cell. A real layer has a range of gaps, and boundaries and dirt, and can spread aside to make room. A co-reactant can also change it, as by hydrolysing a silane's remaining ligands. So these numbers don't say whether a real film grows. No barrier in a layer has been checked against a measurement. Forty cases on layers were searched again, from another seed and with twice the effort. In r²SCAN+rVV10, 76 bound states moved by 0.06 eV on average (5% of the binding), and three were lower by 0.2 to 0.9 eV. 126 reactions' tops moved by 0.15 eV (13% of their mean distance from the gas's level): 12 were lower by 0.2 to 1.3 eV, and 14 higher by 0.2 to 1.0. So the fastest rate at 250 °C moved over a hundredfold on 17 of 75 faces. Both searches share their potentials and their rules for sites, and can miss the same path. These are calculated steps on ideal slabs, and no forecast of whether or where a film grows, even where the methods agree. A rule that we built on such steps called 22 of 50 published cases of selective deposition rightly (44%), where always saying “no selectivity” gets 25."], "members": [{"member": "Hf(NEtMe)₄ [tetrakis(ethylmethylamido)hafnium]", "r²SCAN+rVV10": -1.08, "rev-vdW-DF2": -0.91, "optB88-vdW": -1.31}, {"member": "Hf(NMe₂)₄ [tetrakis(dimethylamido)hafnium]", "r²SCAN+rVV10": -1.07, "rev-vdW-DF2": -0.88, "optB88-vdW": -1.22}, {"member": "Hf(OtBu)₄ [tetrakis(tert-butoxo)hafnium]", "r²SCAN+rVV10": -1.05, "rev-vdW-DF2": -0.87, "optB88-vdW": -1.37}, {"member": "HfCl₄ [hafnium tetrachloride]", "r²SCAN+rVV10": -1.57, "rev-vdW-DF2": -1.01, "optB88-vdW": -1.14}, {"member": "HfCp(NMe₂)₃ [(cyclopentadienyl)tris(dimethylamido)hafnium]", "r²SCAN+rVV10": -1.0, "rev-vdW-DF2": -0.84, "optB88-vdW": -1.18}, {"member": "HfI₄ [hafnium tetraiodide]", "r²SCAN+rVV10": -2.72, "rev-vdW-DF2": -2.18, "optB88-vdW": -2.21}, {"member": "MoCl₅ [molybdenum pentachloride]", "r²SCAN+rVV10": -3.73, "rev-vdW-DF2": -2.57, "optB88-vdW": -2.74}, {"member": "MoO₂Cl₂ [dichlorodioxomolybdenum]", "r²SCAN+rVV10": -1.71, "rev-vdW-DF2": -1.18, "optB88-vdW": -1.34}, {"member": "Ru(EtCp)(dmpd) [(2,4-dimethylpentadienyl)(ethylcyclopentadienyl)ruthenium]", "r²SCAN+rVV10": -0.95, "rev-vdW-DF2": -0.82, "optB88-vdW": -1.11}, {"member": "Ru(EtCp)₂ [bis(ethylcyclopentadienyl)ruthenium]", "r²SCAN+rVV10": -1.04, "rev-vdW-DF2": -0.89, "optB88-vdW": -1.19}, {"member": "Ru(dmbd)(CO)₃ [tricarbonyl(2,3-dimethylbutadiene)ruthenium]", "r²SCAN+rVV10": -0.88, "rev-vdW-DF2": -0.73, "optB88-vdW": -1.02}, {"member": "Ru(tmm)(CO)₃ [tricarbonyl(trimethylenemethane)ruthenium]", "r²SCAN+rVV10": -0.53, "rev-vdW-DF2": 0.03, "optB88-vdW": -0.08}, {"member": "RuCp₂ [bis(cyclopentadienyl)ruthenium]", "r²SCAN+rVV10": -0.9, "rev-vdW-DF2": -0.74, "optB88-vdW": -0.99}, {"member": "RuO₄ [ruthenium tetroxide]", "r²SCAN+rVV10": -3.48, "rev-vdW-DF2": -2.44, "optB88-vdW": -2.64}]}, {"quantity": "the energy of the fastest reaction's top on the layer with one molecule missing, from the reactants, in eV", "methods_and_checks": ["Plane-wave PAW DFT on slabs in the DFT code. Learned potentials proposed the structures, r²SCAN+rVV10 converged them, and any other method is a single point on those. Energies have no zero-point terms. Each member has the fastest of its searched reactions, by transition-state theory at 250 °C and 10 Pa, so the sort can change along the series. A product can fall back until its by-product leaves, or until a further step uses it up, which is assumed to take a second. An H atom that splits off an arriving molecule on a metal is assumed not to return. The layer is one packing in a small periodic cell, on an ideal slab, and a missing molecule repeats in every cell. A real layer has a range of gaps, and boundaries and dirt, and can spread aside to make room. A co-reactant can also change it, as by hydrolysing a silane's remaining ligands. So these numbers don't say whether a real film grows. No barrier in a layer has been checked against a measurement. Forty cases on layers were searched again, from another seed and with twice the effort. In r²SCAN+rVV10, 76 bound states moved by 0.06 eV on average (5% of the binding), and three were lower by 0.2 to 0.9 eV. 126 reactions' tops moved by 0.15 eV (13% of their mean distance from the gas's level): 12 were lower by 0.2 to 1.3 eV, and 14 higher by 0.2 to 1.0. So the fastest rate at 250 °C moved over a hundredfold on 17 of 75 faces. Both searches share their potentials and their rules for sites, and can miss the same path. These are calculated steps on ideal slabs, and no forecast of whether or where a film grows, even where the methods agree. A rule that we built on such steps called 22 of 50 published cases of selective deposition rightly (44%), where always saying “no selectivity” gets 25."], "members": [{"member": "Hf(NEtMe)₄ [tetrakis(ethylmethylamido)hafnium]", "note": "Hf(NEtMe)₄ → C₁₂H₃₁HfN₄* + H*, by C–H scission. Its product has a HfC₁₂H₃₁N₄ with no bond to the face or the layer. Whether that would stay wasn't calculated. Somewhere on its path inhibitors have moved across the face, with no barrier calculated for that.", "r²SCAN+rVV10": 0.15, "rev-vdW-DF2": 0.38, "optB88-vdW": 0.04}, {"member": "Hf(NMe₂)₄ [tetrakis(dimethylamido)hafnium]", "note": "Hf(NMe₂)₄ → C₈H₂₃HfN₄* + H*, by C–H scission. Somewhere on its path inhibitors have moved across the face, with no barrier calculated for that.", "r²SCAN+rVV10": 0.11, "rev-vdW-DF2": 0.31, "optB88-vdW": 0.01}, {"member": "Hf(OtBu)₄ [tetrakis(tert-butoxo)hafnium]", "note": "Hf(OtBu)₄ → C₁₆H₃₅HfO₄* + H*, by C–H scission. Somewhere on its path inhibitors have moved across the face, with no barrier calculated for that.", "r²SCAN+rVV10": 0.76, "rev-vdW-DF2": 1.06, "optB88-vdW": 0.67}, {"member": "HfCl₄ [hafnium tetrachloride]", "note": "No further reaction was searched, since in the learned potential the precursor reacts freely with the face itself. The products of scission of its Hf–Cl bond didn't keep their bonds as DFT relaxed them."}, {"member": "HfCp(NMe₂)₃ [(cyclopentadienyl)tris(dimethylamido)hafnium]", "note": "HfCp(NMe₂)₃ → C₁₁H₂₂HfN₃* + H*, by C–H scission. Somewhere on its path inhibitors have moved across the face, with no barrier calculated for that.", "r²SCAN+rVV10": 0.08, "rev-vdW-DF2": 0.28, "optB88-vdW": 0.01}, {"member": "HfI₄ [hafnium tetraiodide]", "note": "HfI₄ → HfI₃* + I*. Somewhere on its path inhibitors have moved across the face, with no barrier calculated for that.", "r²SCAN+rVV10": -2.63, "rev-vdW-DF2": -2.11, "optB88-vdW": -2.16}, {"member": "MoCl₅ [molybdenum pentachloride]", "note": "MoCl₅ → MoCl₄* + Cl*. Somewhere on its path inhibitors have moved across the face, with no barrier calculated for that.", "r²SCAN+rVV10": -3.52, "rev-vdW-DF2": -2.41, "optB88-vdW": -2.57}, {"member": "MoO₂Cl₂ [dichlorodioxomolybdenum]", "note": "MoO₂Cl₂ → MoO₂Cl* + Cl*. Its top is a constrained structure, and no saddle. Somewhere on its path inhibitors have moved across the face, with no barrier calculated for that.", "r²SCAN+rVV10": -1.91, "rev-vdW-DF2": -1.34, "optB88-vdW": -1.48}, {"member": "Ru(EtCp)(dmpd) [(2,4-dimethylpentadienyl)(ethylcyclopentadienyl)ruthenium]", "note": "Ru(EtCp)(dmpd) → C₁₄H₁₉Ru* + H*, by C–H scission. Somewhere on its path inhibitors have moved across the face, with no barrier calculated for that.", "r²SCAN+rVV10": 0.66, "rev-vdW-DF2": 0.95, "optB88-vdW": 0.72}, {"member": "Ru(EtCp)₂ [bis(ethylcyclopentadienyl)ruthenium]", "note": "Ru(EtCp)₂ → C₁₄H₁₇Ru* + H*, by C–H scission. Somewhere on its path inhibitors have moved across the face, with no barrier calculated for that.", "r²SCAN+rVV10": 0.63, "rev-vdW-DF2": 0.92, "optB88-vdW": 0.69}, {"member": "Ru(dmbd)(CO)₃ [tricarbonyl(2,3-dimethylbutadiene)ruthenium]", "note": "Ru(dmbd)(CO)₃ → Ru(CO)₃* + dmbd*. Somewhere on its path inhibitors have moved across the face, with no barrier calculated for that.", "r²SCAN+rVV10": 0.26, "rev-vdW-DF2": 0.66, "optB88-vdW": 0.37}, {"member": "Ru(tmm)(CO)₃ [tricarbonyl(trimethylenemethane)ruthenium]", "note": "Ru(tmm)(CO)₃ → Ru(tmm)(CO)₂* + CO*. Somewhere on its path inhibitors have moved across the face, with no barrier calculated for that.", "r²SCAN+rVV10": -0.41, "rev-vdW-DF2": 0.16, "optB88-vdW": 0.04}, {"member": "RuCp₂ [bis(cyclopentadienyl)ruthenium]", "note": "RuCp₂ → C₁₀H₉Ru* + H*, by C–H scission. Somewhere on its path inhibitors have moved across the face, with no barrier calculated for that.", "r²SCAN+rVV10": 0.43, "rev-vdW-DF2": 0.7, "optB88-vdW": 0.55}, {"member": "RuO₄ [ruthenium tetroxide]", "note": "RuO₄ → RuO₃* + O*.", "r²SCAN+rVV10": -3.47, "rev-vdW-DF2": -2.36, "optB88-vdW": -2.54}]}]}